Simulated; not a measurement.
{"formula": "FrCdCmSe3", "space_group": "Cmcm", "property": "magnetic ground state among collinear orders", "method": {"name": "r²SCAN+rVV10", "program": "dft", "known_error": "On compounds of Ce, Yb and the actinides in our tests, it told rightly whether a magnet has a net moment or is an antiferromagnet in 29 of 41, and gave moments to 30 of 43 that have no magnetic order."}, "notes": ["The moments are spins alone, and a site's is that within a sphere whose radius is about 0.4 of its atom's shortest bond.", "The values with spin–orbit coupling rest on a further run, with no atom moved and the spins started along c. All the others leave it out.", "Nearly all the compounds of Cm and Fr from which the hull is built are copies of like elements' compounds, so a missing competing phase is likelier than usual.", "The gap in r²SCAN+rVV10 is typically 20 to 30% too narrow, by our tests.", "With spin–orbit coupling a gap in r²SCAN+rVV10 is usually too narrow, so it needn't be nearer the real one than the gap without."], "caution": "Some of these results are doubtful; see the notes after them.", "structure": {"cell": {"a": 4.318, "b": 16.114, "c": 11.257}, "sites": [["Fr", "4c", 0, 0.2578, 0.25], ["Cd", "4c", 0, 0.542, 0.25], ["Cm", "4a", 0, 0, 0], ["Se", "4c", 0, 0.9424, 0.25], ["Se", "8f", 0, 0.3798, 0.5476]], "relaxed_in": "r²SCAN+rVV10", "starting_structure": "a guess, made by putting other elements into another crystal's structure, with its cell estimated from like compounds, by learned potentials and a fit to DFT's volumes"}, "values": {"magnetic_order": "antiferromagnetic", "kind_of_order_is_decided_in_this_method": true, "net_moment_μB_per_formula_unit": 0.0, "site_moments_μB": {"Cm": [6.76, -6.76]}, "with_spin_orbit": {"sizes_of_spin_moments_μB": {"Cm": 6.59}}, "without_it_on_the_same_k_points": {"sizes_of_spin_moments_μB": {"Cm": 6.76}}, "list_of_orders": [{"order": "the ground state's order (spins opposed in all of the Cm–Cm pairs at 4.32 Å, all at 5.63 Å and half at 8.34 Å)", "energy_meV_per_magnetic_atom": -7.6}, {"order": "spins opposed in all of the Cm–Cm pairs at 4.32 Å, half at 5.63 Å and half at 8.34 Å", "energy_meV_per_magnetic_atom": -6.3}, {"order": "spins opposed in all of the Cm–Cm pairs at 4.32 Å, none at 5.63 Å and half at 8.34 Å", "energy_meV_per_magnetic_atom": -5.7}, {"order": "spins opposed in none of the Cm–Cm pairs at 4.32 Å, all at 5.63 Å and none at 8.34 Å", "energy_meV_per_magnetic_atom": -2.2}, {"order": "parallel spins", "energy_meV_per_magnetic_atom": 0}]}, "ground_state": {"method": "r²SCAN+rVV10", "program": "dft", "energy_above_hull_meV_per_atom": 0}, "notes_on_the_results": {"notes": ["By their coarse meshes of k-points, the list's energies can be several meV off.", "Spins are opposed in all of the Cm–Cm pairs at 4.32 Å and in all at 5.63 Å. The spins form alternating (112) layers, 3.4 Å apart. The pairs that Se bridges at over 140° are Cm–Se–Cm at 5.63 Å (143°), all opposed.", "This is the lowest state found from nine collinear starts. The list's distances and energies, per Cm, are from rougher runs with fewer k-points, on the structure relaxed from parallel spins. With the full k-points, and relaxed only where that promised a gain, this state lies 6.5 meV per Cm below parallel spins. Relaxing this order promised next to no gain, so its structure is the one to which the parallel start relaxed. The list leaves out further states, from −2.2 up.", "The ground state's band edges weren't searched for again with spin–orbit coupling, so its gap with that may be too wide."]}}